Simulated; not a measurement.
{"property": "local vibrational modes of a defect", "host": "wurtzite AlN", "formula": "AlN", "defect": "Be on a site of Al paired with a vacancy of N", "symbol": "Be_Al–v_N", "charge": "+1", "space_group_of_the_host": "P6_3mc", "series": ["Local modes of Be on a site of Al paired with another defect, in wurtzite AlN", "Local modes of Be_Al–v_N in wurtzite AlN, by charge", "Local modes of Be_Al–v_N(+1) across hosts"], "method": "Every value is calculated by DFT, and not measured, in the plane-wave PAW program VASP 6.6.1, and is in the meta-GGA r²SCAN unless it's under another method's name. The cell has 72 sites, on the lattice of r²SCAN in our DFT code, with one mean-value k-point, a cutoff of 500 eV and the PAW files Al, Be and N_GW_new. Its charge has a uniform background, and its forces no correction for that. Each run began with a rough one in PBEsol, from neutral atoms, whose mismatch in charge can set off a BRMIX warning there. The form and spin that it starts from were the lowest at this charge in HSE06, in a search of many sites, shapes and spins in our DFT code, on an earlier build, in which this charge is stable for some Fermi levels. That leaves out states whose carrier spreads into the host's bands. Such a search misses a lower form in about 4% of cases. r²SCAN relaxed that start, and moved the light atom (Be#1) by ±0.02 Å along three axes. The other force constants began as the perfect supercell's in r²SCAN, with guessed springs for new bonds. Those that a local mode needs were then calculated, by further moves along it, until at least 95% of it lay along calculated moves. That analysis is by our own code. To compare methods, the screened hybrid HSE06 and the GGAs PBEsol and RPBE were each set to relax the defect in that cell, and to move one light atom there along its stiffest axis. All keep that one lattice. Each method's own would change its values. There is no dispersion term, spin–orbit coupling, temperature or zero-point expansion of the lattice.", "lab_check": "For modes of heavier atoms, r²SCAN passed a check against 45 measured lines in semiconductors, with none in an oxide. It found no mode for one. Its harmonic values of the rest were 2.0% off on average and 9% at worst, and its changes between defects in one host were 8% off, with the right sign in 269 of the 270 that were over 3%. HSE06 was about 2% off, and PBEsol and RPBE 3 to 4% too low. Over both H and heavier atoms, 45 isotope shifts were 4.6% off. Most of the measured lines were read in abstracts, reviews and tables, and no mode in a gap of the host's bands was among them.", "known_error": "In 95 defects in oxides, nitrides and other crystals with wide gaps, a cell of about twice this size changed local modes by 0.5% on average and 2.6% at most, but for one that relaxed otherwise. A 2×2×2 k-mesh changed those of about 120 defects by 0.2% on average and 3% at most. Harder PAW files at 950 eV changed 115 defects' modes by 0.5% on average and 7% at most. Moving every atom changed three defects' by at most 0.2%. A mode near a band's edge can count as local in one cell and not in another, and one can be missed if it's weakly localised, above all in a gap, or if it lies mostly on a displaced neighbour. Under 1,000 cm⁻¹ HSE06's values, which come from its forces, are now and then rough. ", "definitions": "A local mode here lies outside the perfect crystal's phonon bands (over 1% above their top, or in a gap and 2.5% clear of them), and has at least 30% of its kinetic energy on the light atoms and their neighbours. The defect's other atoms may have modes of their own, which are given apart, and only where they were calculated and lie over 2% above the bands. The point group is that of the atoms within about 3 Å of the defect, to 0.05 Å. Modes that it makes degenerate are given as one, at their mean, since the cell's shape and its k-points can split them, and can lower the point group too. Wavenumbers are harmonic unless they're called anharmonic, and are for each element's commonest isotope. Whether a mode shows in infrared absorption or Raman scattering isn't calculated. A light atom's force constants and own wavenumbers are with every other atom held, along its three principal axes, and aren't lines of a spectrum. Its quartiles are those of the wavenumbers among which its kinetic energy along that axis is shared once all atoms move. Inside the host's bands these are rough, since they rest mostly on the perfect crystal's force constants, and are no sharp lines. A small v is a vacancy.", "structure_in_r²SCAN": {"shape": "One Be lies 0.45 Å from a 4-fold site of Al, with 3 N at 1.71 Å. A 4-fold site of N is empty, 2.34 Å from the Be.", "point_group": "Cs", "atoms_Å": {"Be#1": "0.000 0.000 0.000", "N#2": "-0.337 1.513 -0.714", "N#3": "1.141 -1.050 -0.713", "N#4": "-0.341 -0.197 1.667"}, "largest_force_left_eV/Å": 0.006}, "electrons_in_r²SCAN": {"net_spin_μB": 1, "least_gap_within_one_spin_at_the_k_point_eV": 2.67, "energies_of_other_net_spins_above_it_unrelaxed_eV": {"3 μB": 5.03}}, "top_of_the_host's_phonon_bands_in_r²SCAN": "898 cm⁻¹, from the force constants of a perfect cell of 160 sites. Those lack the long-range field of the longest longitudinal optical waves, which may lie higher, or in a gap. Without that field a gap among the optical bands can also close, and a mode in it then isn't listed.", "local_modes": "In r²SCAN none was found about Be#1, whose motion is shared among the host's own modes, or only weakly localised.", "light_atoms_in_r²SCAN": [{"atom": "Be#1", "neighbours_Å": {"N#2": 1.706, "N#3": 1.707, "N#4": 1.713}, "principal_axes": [{"axis": "-0.50 0.87 -0.01", "force_constant_eV/Å²": 15.0, "own_wavenumber_cm⁻¹": 673, "quartiles_cm⁻¹": [560, 710, 760]}, {"axis": "0.33 0.17 -0.93", "force_constant_eV/Å²": 14.1, "own_wavenumber_cm⁻¹": 651, "quartiles_cm⁻¹": [530, 670, 730]}, {"axis": "0.80 0.47 0.37", "force_constant_eV/Å²": 9.07, "own_wavenumber_cm⁻¹": 523, "quartiles_cm⁻¹": [480, 520, 560]}]}], "own_wavenumber_of_Be#1_along_its_stiffest_axis": {"by_method_cm⁻¹": {"r²SCAN": 673, "HSE06": 688, "PBEsol": 688, "RPBE": 696}, "methods'_range_as_%_of_their_mean": 3.2}, "bonds_by_method_Å": {"mean from Be#1 to N#2, N#3 and N#4": {"r²SCAN": 1.709, "HSE06": 1.707, "PBEsol": 1.703, "RPBE": 1.7}}, "host_crystal": {"primitive_cell_Å": ["3.1071 0.0000 0.0000", "-1.5536 2.6908 0.0000", "0.0000 0.0000 4.9789"], "supercell_matrices": {"72 sites": [[-3, -1, -1], [3, 1, -1], [0, -3, 1]]}}, "run_times": ["r²SCAN relaxation, force constants and local modes, in VASP, in the small cell (71 atoms): 1,613 s on 16 vCPUs (AMD EPYC).", "HSE06 relaxation and displacements, in VASP, in the small cell (71 atoms): 549 s on 32 vCPUs (AMD EPYC).", "PBEsol relaxation and displacements, in VASP, in the small cell (71 atoms): 225 s on 16 vCPUs (AMD EPYC).", "RPBE relaxation and displacements, in VASP, in the small cell (71 atoms): 346 s on 16 vCPUs (AMD EPYC).", "r²SCAN single point at another spin, in VASP, in the small cell (71 atoms): 133 s on 16 vCPUs (Intel Xeon)."]}